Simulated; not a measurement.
{"formula": "FrRb2Ag3As2", "space_group": "R-3m", "property": "orbital make-up of the electronic states", "method": {"name": "r²SCAN+rVV10, with Löwdin's projections of the states", "program": "our DFT code", "known_error": "In our tests on 61 crystals, our DFT code and VASP agreed within 0.05 eV on a centre and 1 point on a share nine times in ten, but another choice of orbitals often changes a share by 10 to 60% of itself, and typically moves a centre by 0.1 eV, or by 0.3 for an early metal's d and 0.7 for a metal's p."}, "notes": ["Our DFT code projects the states on free atoms' orbitals, made orthogonal by Löwdin's method, and our own script averages over energy, so counts and shares are approximate.", "A shell's centre is the mean energy of the middle 80% of its filled states, over all its element's atoms, and its marks are the means around their 10% and 90% points. Its count includes its share of the bonds, so a formally empty shell has one too.", "Energies are from the valence-band top, and states are counted down to −12 eV, or −17 for Rb 4p, As 4s and As 4p. A shell may have gaps between its marks, so its centre is a mean and needn't be a level. Weight in a distant band can pull a mark far out, and the centre too.", "The shares of the highest filled and the lowest empty state are means over any states that are degenerate with them. Those within 0.3 eV can differ, since a flatter band nearby can outweigh that state.", "These states are calculated without spin–orbit coupling, which would split Rb 4p.", "The remaining notes are on the crystal's structure and ground state.", "Nearly all the compounds of Fr from which the hull is built are copies of like elements' compounds, so a missing competing phase is likelier than usual.", "The gap in r²SCAN+rVV10 is typically 20 to 30% too narrow, by our tests."], "caution": "Some of these results are doubtful; see the notes after them.", "values": {"filled_shells": {"Rb 4p": {"electrons_per_atom": 6.0, "centre_eV": -11.61, "lower_mark_eV": -11.8, "upper_mark_eV": -11.3}, "Ag 4d": {"electrons_per_atom": 9.8, "centre_eV": -3.87, "lower_mark_eV": -4.6, "upper_mark_eV": -3.0}, "As 4s": {"electrons_per_atom": 1.8, "centre_eV": -9.65, "lower_mark_eV": -10.5, "upper_mark_eV": -5.6}, "As 4p": {"electrons_per_atom": 4.4, "centre_eV": -1.23, "lower_mark_eV": -4.3, "upper_mark_eV": -0.2}}, "shares_within_0.3_eV_of_the_valence_band_top_percent": {"As 4p": 73, "Ag 4d": 14, "the rest": 14}, "shares_within_0.3_eV_of_the_conduction_band_bottom_percent": {"As 4p": 10, "As 4s": 2, "Ag 4d": 1, "the rest": 87}, "shares_of_the_highest_filled_state_percent": {"As 4p": 52, "Ag 4d": 24, "the rest": 24}, "shares_of_the_lowest_empty_state_percent": {"As 4p": 13, "As 4s": 3, "the rest": 84}}, "structure": {"cell": {"a": 6.183, "c": 21.893}, "sites": [["Fr", "3a", 0, 0, 0], ["Rb", "6c", 0, 0, 0.4097], ["Ag", "9d", 0.5, 0, 0.5], ["As", "6c", 0, 0, 0.2495]], "relaxed_in": "r²SCAN+rVV10", "starting_structure": "a guess, made by putting other elements into another crystal's structure, with its cell estimated from like compounds, by learned potentials and a fit to DFT's volumes"}, "ground_state": {"method": "r²SCAN+rVV10", "program": "our DFT code", "energy_above_hull_meV_per_atom": 0, "magnetic_order": "none"}, "notes_on_the_results": {"notes": ["The highest energy at which Rb 4p holds most of the states is −11.45 eV, and the next band begins 1.00 eV above that.", "The rest of the states lies in shells that aren't named, such as most elements' outer s, or in no orbital, as between the atoms. At the conduction-band bottom it is so large that the named shells are a poor description. Most metals' empty p shells aren't projected on, so their neighbours' counts and shares take in part of that weight."]}, "run_times": {"this_property": ["Our DFT code, r²SCAN+rVV10 single point with density of states (8 atoms, 5×5×5 k-mesh, 11×11×11 k-mesh for the density of states): 18 s on 16 vCPUs (AMD EPYC)."]}}